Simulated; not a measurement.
{"series": "Single impacts of Ar at 50 eV on bare Si(100), with buckled dimers (p(2×2)), at 75° from the normal", "what_changes": "the aim, and with it the azimuth", "about": "These values are gathered from the members' own records, and the series may have further members that aren't given here. A pair of members is compared in the methods that have both. The methods disagree on it if two put it in opposite orders, each by more than any stated margin, and it's otherwise too close to tell if one is within that margin. Signs are counted likewise. A percentage is null where the mean size is within the margin. Agreement between methods doesn't show that they're right.", "quantities": [{"quantity": "the share of its energy that the projectile takes away, in %", "methods_and_checks": ["Each value is from one trajectory of a neutral atom into a slab at rest, by Born–Oppenheimer dynamics in VASP in the functional that is named. It hasn't been checked against measurements. The periodic cells are small, which can change what leaves and the damage. Such cells were tested against much larger ones with Ar, on a learned potential. Where either cell lost an atom off its top, both lost as many in about 70%. The counts of broken bonds differed by 28% of their mean. Bonds are judged by distance."], "members": [{"member": "point 1 of an evenly scattered sequence", "note": "In r²SCAN: The Ar is reflected, and keeps 43.87 eV (87.7% of its energy). Nothing else leaves within 198 fs. Once relaxed, the slab's remaining atoms are within 0.9 Å of their places, and no bond between them is broken or new.", "r²SCAN": 87.7}, {"member": "point 2 of an evenly scattered sequence", "note": "In r²SCAN: The Ar is reflected, and keeps 38.34 eV (76.7% of its energy). Nothing else leaves within 573 fs. Once relaxed, the slab's remaining atoms are within 0.9 Å of their places, and no bond between them is broken or new.", "r²SCAN": 76.7}]}, {"quantity": "the projectile's greatest depth beneath the host's highest atom, in Å", "methods_and_checks": ["Each value is from one trajectory of a neutral atom into a slab at rest, by Born–Oppenheimer dynamics in VASP in the functional that is named. It hasn't been checked against measurements."], "members": [{"member": "point 1 of an evenly scattered sequence", "r²SCAN": -1.37}, {"member": "point 2 of an evenly scattered sequence", "r²SCAN": -1.25}]}, {"quantity": "the greatest kinetic energy of any of the slab's atoms, in eV", "methods_and_checks": ["Each value is from one trajectory of a neutral atom into a slab at rest, by Born–Oppenheimer dynamics in VASP in the functional that is named. It hasn't been checked against measurements."], "members": [{"member": "point 1 of an evenly scattered sequence", "r²SCAN": 3.11}, {"member": "point 2 of an evenly scattered sequence", "r²SCAN": 7.87}]}, {"quantity": "the potential energy at the step with the greatest force on the projectile, in eV", "methods_and_checks": ["Single points in VASP on structures from one r²SCAN trajectory for each member, counted from the slab at rest and the projectile far away. All the methods share those structures, and what an impact leaves is partly chance, so their agreement doesn't make a jump between members a trend. No such energy has been checked against a measurement."], "members": [{"member": "point 1 of an evenly scattered sequence", "r²SCAN": 4.23, "r²SCAN+rVV10": 4.11, "PBEsol": 3.82, "RPBE": 4.54}, {"member": "point 2 of an evenly scattered sequence", "r²SCAN": 9.5, "r²SCAN+rVV10": 9.36, "PBEsol": 8.88, "RPBE": 9.97}], "agreement": {"margin": 0.2, "all methods": {"on_each_member's_sign": {"agree": 2, "disagree": 0}, "on_each_pair's_order": {"agree": 1, "disagree": 0}}, "r²SCAN+rVV10 against r²SCAN": {"on_each_member's_sign": {"agree": 2, "disagree": 0}, "on_each_pair's_order": {"agree": 1, "disagree": 0}, "mean_difference": -0.13, "mean_absolute_difference_as_percent_of_the_mean_size": 1.9, "mean_absolute_difference_in_changes_between_members_as_percent_of_their_mean_size": 0.4}, "PBEsol against r²SCAN": {"on_each_member's_sign": {"agree": 2, "disagree": 0}, "on_each_pair's_order": {"agree": 1, "disagree": 0}, "mean_difference": -0.515, "mean_absolute_difference_as_percent_of_the_mean_size": 7.5, "mean_absolute_difference_in_changes_between_members_as_percent_of_their_mean_size": 4.0}, "RPBE against r²SCAN": {"on_each_member's_sign": {"agree": 2, "disagree": 0}, "on_each_pair's_order": {"agree": 1, "disagree": 0}, "mean_difference": 0.39, "mean_absolute_difference_as_percent_of_the_mean_size": 5.7, "mean_absolute_difference_in_changes_between_members_as_percent_of_their_mean_size": 3.0}}}, {"quantity": "the lasting energy of the relaxed slab and of all that left it, in eV", "methods_and_checks": ["Single points in VASP on structures from one r²SCAN trajectory for each member, counted from the slab at rest and the projectile far away. All the methods share those structures, and what an impact leaves is partly chance, so their agreement doesn't make a jump between members a trend. No such energy has been checked against a measurement. The periodic cells are small, which can change what leaves and the damage. Such cells were tested against much larger ones with Ar, on a learned potential. Where either cell lost an atom off its top, both lost as many in about 70%. The counts of broken bonds differed by 28% of their mean. Bonds are judged by distance."], "members": [{"member": "point 1 of an evenly scattered sequence", "note": "One k-point couples the damage to its periodic images, so each method's value includes +0.23 eV, by which a shifted 2×2 mesh changes r²SCAN's on the same structures.", "r²SCAN": 0.2, "r²SCAN+rVV10": 0.18, "PBEsol": 0.08, "RPBE": 0.36}, {"member": "point 2 of an evenly scattered sequence", "note": "One k-point couples the damage to its periodic images, so each method's value includes +0.23 eV, by which a shifted 2×2 mesh changes r²SCAN's on the same structures.", "r²SCAN": 0.21, "r²SCAN+rVV10": 0.18, "PBEsol": 0.08, "RPBE": 0.36}], "agreement": {"margin": 0.3, "all methods": {"on_each_member's_sign": {"agree": 0, "disagree": 0, "too_close_to_tell": 2}, "on_each_pair's_order": {"agree": 0, "disagree": 0, "too_close_to_tell": 1}}, "r²SCAN+rVV10 against r²SCAN": {"on_each_member's_sign": {"agree": 0, "disagree": 0, "too_close_to_tell": 2}, "on_each_pair's_order": {"agree": 0, "disagree": 0, "too_close_to_tell": 1}, "mean_difference": -0.025, "mean_absolute_difference_as_percent_of_the_mean_size": null, "mean_absolute_difference_in_changes_between_members_as_percent_of_their_mean_size": null}, "PBEsol against r²SCAN": {"on_each_member's_sign": {"agree": 0, "disagree": 0, "too_close_to_tell": 2}, "on_each_pair's_order": {"agree": 0, "disagree": 0, "too_close_to_tell": 1}, "mean_difference": -0.125, "mean_absolute_difference_as_percent_of_the_mean_size": null, "mean_absolute_difference_in_changes_between_members_as_percent_of_their_mean_size": null}, "RPBE against r²SCAN": {"on_each_member's_sign": {"agree": 0, "disagree": 0, "too_close_to_tell": 2}, "on_each_pair's_order": {"agree": 0, "disagree": 0, "too_close_to_tell": 1}, "mean_difference": 0.155, "mean_absolute_difference_as_percent_of_the_mean_size": null, "mean_absolute_difference_in_changes_between_members_as_percent_of_their_mean_size": null}}}]}